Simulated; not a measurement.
{"formula": "KAuP2", "space_group": "C2/c", "property": "orbital make-up of the electronic states", "method": {"name": "r²SCAN, with Löwdin's projections of the states", "program": "our DFT code", "known_error": "In our tests on 61 crystals, our DFT code and VASP agreed within 0.05 eV on a centre and 1 point on a share nine times in ten, but another choice of orbitals often changes a share by 10 to 60% of itself, and typically moves a centre by 0.1 eV, or by 0.3 for an early metal's d and 0.7 for a metal's p."}, "notes": ["Our DFT code projects the states on free atoms' orbitals, made orthogonal by Löwdin's method, and our own script averages over energy, so counts and shares are approximate.", "A shell's centre is the mean energy of the middle 80% of its filled states, over all its element's atoms, and its marks are the means around their 10% and 90% points. Its count includes its share of the bonds, so a formally empty shell has one too.", "Energies are from the valence-band top, and states are counted down to −12 eV, or −17 for K 3p and P 3p. A shell may have gaps between its marks, so its centre is a mean and needn't be a level. Weight in a distant band can pull a mark far out, and the centre too.", "The shares of the highest filled and the lowest empty state are means over any states that are degenerate with them. Those within 0.3 eV can differ, since a flatter band nearby can outweigh that state.", "These states are calculated without spin–orbit coupling, which would split Au 5d."], "caution": "Some of these results are doubtful; see the notes after them.", "values": {"filled_shells": {"K 3p": {"electrons_per_atom": 6.0, "centre_eV": -15.03, "lower_mark_eV": -15.3, "upper_mark_eV": -14.8}, "Au 5d": {"electrons_per_atom": 9.6, "centre_eV": -4.47, "lower_mark_eV": -5.8, "upper_mark_eV": -3.3}, "P 3p": {"electrons_per_atom": 3.7, "centre_eV": -3.76, "lower_mark_eV": -8.6, "upper_mark_eV": -1.0}}, "shares_within_0.3_eV_of_the_valence_band_top_percent": {"P 3p": 88, "the rest": 11}, "shares_within_0.3_eV_of_the_conduction_band_bottom_percent": {"P 3p": 27, "Au 5d": 3, "the rest": 70}, "shares_of_the_highest_filled_state_percent": {"P 3p": 91, "the rest": 9}, "shares_of_the_lowest_empty_state_percent": {"P 3p": 24, "Au 5d": 3, "the rest": 74}}, "structure": {"cell": {"a": 6.522, "b": 12.421, "c": 5.799, "beta": 124.48}, "sites": [["K", "4e", 0, 0.185, 0.25], ["Au", "4e", 0, 0.9277, 0.25], ["P", "8f", 0.0592, 0.4195, 0.9694]], "relaxed_in": "r²SCAN", "starting_structure": "a guess, made by putting other elements into another crystal's structure, and relaxing or resizing it with learned potentials"}, "ground_state": {"method": "r²SCAN", "program": "our DFT code", "energy_above_hull_meV_per_atom": 12, "magnetic_order": "none"}, "notes_on_the_results": {"notes": ["The highest energy at which K 3p holds most of the states is −14.77 eV, and the next band begins 0.45 eV above that.", "The rest of the states lies in shells that aren't named, such as most elements' outer s, or in no orbital, as between the atoms. At the conduction-band bottom it is so large that the named shells are a poor description. Most metals' empty p shells aren't projected on, so their neighbours' counts and shares take in part of that weight.", "The remaining notes are on the crystal's structure and ground state.", "In r²SCAN, a gap as narrow as this crystal's is often half the real one, or less."]}, "run_times": {"this_property": ["Our DFT code, r²SCAN single point with density of states (8 atoms, 6×6×6 k-mesh, 11×11×11 k-mesh for the density of states): 29 s on 16 vCPUs (Intel Xeon)."]}}